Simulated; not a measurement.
{"material": "P4₂/mnm SnO₂(110) on Fm-3m Mg₂Ge(110)", "family": "junctions of semiconductors and insulators", "design": {"substrate": "Mg2Ge", "film": "SnO2", "fit": 1}, "method": "One abrupt interface between two stoichiometric slabs in vacuum, at 0 K, with the film strained to the substrate. Indices are on the axes of each space group's standard setting. Each crystal was relaxed beforehand in r²SCAN+rVV10 in VASP. The learned potential PET-MAD ranked its faces and endings, and with D3 chose the arrangement, and but for magnetic metals and some other magnets set the film's thinning and inner displacements and each slab's far face, which DFT holds as they are. r²SCAN+rVV10 in our DFT code (PAW, 480 eV, dipole correction) relaxed up to 6 Å on each side of the interface, and the same atoms of each slab alone, for up to three pairs of endings. The values are those of the pair with the highest work of separation less the cost of its two cuts, which is the potential's less what the bare slabs gain in DFT. Band edges are those of the unstrained bulk crystals in HSE06, plus any spin–orbit shift from r²SCAN in VASP, lined up by the atoms' potentials in each slab's middle, and followed to the interface along any field there.", "check_against_measurements": {"summary": "The valence offsets were compared with published measurements on 103 pairs, whatever face was measured, and the conduction offsets on 40, many of them derived from measured gaps. They were 0.91 and 0.93 eV off (root mean square). Half of the valence offsets were within 0.38 eV, but 19 missed by over 1 eV, and the worst by 3.9 eV. Sorted afterwards, those with a face that is said to be made neutral by a partly filled plane, or with a warning of a field, did no better than predicting no change, and those with a gap of over 6 eV were about 1.2 eV off. The work and the dipole are unchecked. About a fifth of the library was added after this comparison: most of its magnets, ordered alloys and semimetals, every crystal of over 24 atoms, and those with Pr, Nd or a noble gas.", "properties": {"valence offset": {"bar": "missed, with a mean error in a change of 0.92 eV, against a bar of 0.35 and 1.76 for predicting no change", "least_change_taken_as_resolved": "0.95 eV"}, "conduction offset": {"bar": "missed, with a mean error in a change of 0.70 eV, against a bar of 0.35 and 1.42 for predicting no change", "least_change_taken_as_resolved": "0.95 eV"}}}, "known_limit": "Our DFT code often warns that a k-mesh, which is shifted off Γ, lacks the crystal's symmetry. For 107 bulk crystals with that warning, the HSE06 gaps were within 0.1 eV of VASP's. Its effect on the slabs is untested.", "warnings": ["Nothing tests how far the two crystals would react in time, or whether this interface could be grown. Other faces, endings or oxygen contents can give very different values."], "caution": "Some of these results are doubtful; see the notes after them.", "substrate": {"formula": "Mg2Ge", "space_group": "Fm-3m", "lattice_lengths_A": [6.343, 6.343, 6.343], "face": "(110)", "cells_in_the_ending": 1, "outer_planes_before_relaxing": "Mg₂Ge, Mg₂Ge at 2.2 Å", "on_the_relaxed_bare_face": "each element's outermost atom lies at a depth of 0.0 Å for Ge and 0.1 Å for Mg", "hse06_gap_eV": 0.42, "r2scan_rvv10_gap_without_spin_orbit_coupling_eV": 0.39, "spin_orbit_coupling_included": true, "bare_ionisation_energy_eV": 4.12, "bare_electron_affinity_eV": 3.7}, "film": {"formula": "SnO2", "space_group": "P4_2/mnm", "lattice_lengths_A": [4.752, 4.752, 3.205], "face": "(110)", "cells_in_the_ending": 1, "outer_planes_before_relaxing": "O, Sn₂O₂ at 1.3 Å, O at 2.6 Å", "on_the_relaxed_bare_face": "each element's outermost atom lies at a depth of 0.0 Å for O and 1.2 Å for Sn", "note": "The lattice lengths are the unstrained crystal's, and the bare levels the strained film's.", "hse06_gap_eV": 2.85, "r2scan_rvv10_gap_without_spin_orbit_coupling_eV": 1.75, "spin_orbit_coupling_included": true, "bare_ionisation_energy_eV": 9.17, "bare_electron_affinity_eV": 6.32}, "fit": "4 cells of SnO₂(110) on 3 of Mg₂Ge(110), with [001] along [001], in 85.3 Å² and 234 atoms; the film is strained by +0.1% and −1.1% in the plane and +0.6% along its normal", "values": {"valence_offset_eV": -3.53, "conduction_offset_eV": -1.1, "work_of_separation_J_per_m2": 1.55, "shortest_distance_across_A": 1.98, "interface_dipole_eV": 1.53, "alignment": "a broken gap (type III), with the lower conduction edge in SnO₂ and the higher valence edge in Mg₂Ge"}, "standard_errors": {"valence_offset_eV": 0.2, "conduction_offset_eV": 0.2, "interface_dipole_eV": 0.2}, "definitions": {"valence_offset_eV": "The film's valence edge less the substrate's.", "conduction_offset_eV": "The film's conduction edge less the substrate's.", "work_of_separation_J_per_m2": "The energy to part the interface into two relaxed slabs, with the film still strained.", "shortest_distance_across_A": "The shortest distance between an atom of the substrate and one of the film.", "interface_dipole_eV": "How far joining raises the film's levels against the substrate's, from where a common vacuum level puts them.", "standard_errors": "Rough allowances for tied endings, a field in a slab, charge in r²SCAN's bands or a semimetal's gap on the k-mesh. They aren't statistical, and leave out the method's own error."}, "search": ["the learned potential PET-MAD, with D3's dispersion, relaxed 32 placings, and has a work of separation of 1.70 J/m² for this one", "Mg₂Ge ends, before relaxing and in one cell of its face, in Mg₂Ge, Mg₂Ge at 2.2 Å", "SnO₂ ends, before relaxing and in one cell of its face, in O, Sn₂O₂ at 1.3 Å, O at 2.6 Å"], "other_endings": [], "bonding": "shortest distance across 1.98 Å (O–Ge, the film's atom first); contacts within 1.17 times their covalent radii and 0.7 Å of both atoms' shortest: O–Ge 1.2 per nm² at 1.98 Å, O–Mg 12.9 per nm² at 2.11–2.36 Å, Sn–Ge 2.3 per nm² at 2.65–2.89 Å", "structure": {"cell_A": [[0.0, 6.342, 0.0], [-13.454, 0.0, 0.0], [0.0, 0.0, 56.0]], "symbols": "Mg Mg Ge Mg Mg Ge Mg Mg Ge Mg Mg Ge Mg Mg Ge Mg Mg Ge Mg Mg Ge Mg Mg Ge Mg Mg Ge Mg Mg Ge Mg Mg Ge Mg Mg Ge Mg Mg Ge Mg Mg Ge Mg Mg Ge Mg Mg Ge Mg Mg Ge Mg Mg Ge Mg Mg Ge Mg Mg Ge Mg Mg Ge Mg Mg Ge Mg Mg Ge Mg Mg Ge Mg Mg Ge Mg Mg Ge Mg Mg Ge Mg Mg Ge Mg Mg Ge Mg Mg Ge O Sn Sn O O O O Sn Sn O O O O Sn Sn O O O O Sn Sn O O O O Sn Sn O O O O Sn Sn O O O O Sn Sn O O O O Sn Sn O O O O Sn Sn O O O O Sn Sn O O O O Sn Sn O O O O Sn Sn O O O O Sn Sn O O O O Sn Sn O O O O Sn Sn O O O O Sn Sn O O O O Sn Sn O O O O Sn Sn O O O O Sn Sn O O O O Sn Sn O O O O Sn Sn O O O O Sn Sn O O O O Sn Sn O O O O Sn Sn O O O", "substrate_atoms": 90, "positions_from_the_learned_potential_A": [[-8.97, 4.63, 7.57], [-8.97, 1.71, 7.57], [-6.73, 3.17, 7.48], [-6.73, 1.61, 9.73], [-6.73, 4.73, 9.72], [-8.97, 0.0, 9.69], [-8.97, 4.76, 11.99], [-8.97, 1.59, 11.99], [-6.73, 3.17, 11.99], [-6.73, 1.59, 14.23], [-6.73, 4.76, 14.23], [-8.97, 0.0, 14.23], [-8.97, 4.76, 16.48], [-8.97, 1.59, 16.48], [-6.73, 3.17, 16.48], [-6.73, 1.59, 18.72], [-6.73, 4.76, 18.72], [-8.97, 0.0, 18.72], [-8.97, 4.76, 20.96], [-8.97, 1.59, 20.96], [-6.73, 3.17, 20.96], [-6.71, 1.58, 23.21], [-6.71, 4.75, 23.21], [-8.96, 0.01, 23.2], [-9.01, 4.75, 25.42], [-9.04, 1.66, 25.41], [-6.71, 3.17, 25.41], [-6.75, 1.59, 27.59], [-6.8, 4.71, 27.61], [-9.13, 0.07, 27.48], [-4.48, 4.63, 7.57], [-4.48, 1.71, 7.57], [-2.24, 3.17, 7.48], [-2.24, 1.61, 9.73], [-2.24, 4.73, 9.72], [-4.48, 0.0, 9.69], [-4.48, 4.76, 11.99], [-4.48, 1.59, 11.99], [-2.24, 3.17, 11.99], [-2.24, 1.59, 14.23], [-2.24, 4.76, 14.23], [-4.48, 0.0, 14.23], [-4.48, 4.76, 16.48], [-4.48, 1.59, 16.48], [-2.24, 3.17, 16.48], [-2.24, 1.59, 18.72], [-2.24, 4.76, 18.72], [-4.48, 0.0, 18.72], [-4.48, 4.76, 20.96], [-4.48, 1.59, 20.96], [-2.24, 3.17, 20.96], [-2.27, 1.57, 23.2], [-2.27, 4.75, 23.21], [-4.49, 6.33, 23.23], [-4.43, 4.72, 25.51], [-4.42, 1.58, 25.5], [-2.23, 3.14, 25.44], [-2.05, 1.7, 27.89], [-2.12, 4.58, 27.83], [-4.2, 6.32, 27.73], [-13.45, 4.63, 7.57], [-13.45, 1.71, 7.57], [-11.21, 3.17, 7.48], [-11.21, 1.61, 9.73], [-11.21, 4.73, 9.72], [-13.45, 0.0, 9.69], [0.0, 4.76, 11.99], [0.0, 1.59, 11.99], [-11.21, 3.17, 11.99], [-11.21, 1.59, 14.23], [-11.21, 4.76, 14.23], [0.0, 0.0, 14.23], [0.0, 4.76, 16.48], [0.0, 1.59, 16.48], [-11.21, 3.17, 16.48], [-11.21, 1.59, 18.72], [-11.21, 4.76, 18.72], [0.0, 0.0, 18.72], [0.0, 4.76, 20.96], [0.0, 1.59, 20.96], [-11.21, 3.17, 20.96], [-11.2, 1.59, 23.19], [-11.2, 4.77, 23.19], [-0.01, 6.34, 23.15], [-13.44, 4.65, 25.26], [-13.41, 1.66, 25.26], [-11.22, 3.2, 25.45], [-11.61, 1.75, 27.8], [-11.34, 4.95, 27.66], [-0.28, 6.31, 27.18], [-2.93, 3.09, 48.52], [-6.29, 3.09, 47.07], [-2.93, 4.67, 47.34], [-7.54, 4.67, 47.34], [-5.04, 4.67, 47.33], [-2.93, 3.08, 45.89], [-6.3, 3.09, 45.08], [-9.66, 3.08, 43.84], [-6.29, 4.67, 43.75], [-4.25, 4.67, 43.79], [-8.34, 4.67, 43.79], [-6.29, 3.08, 42.48], [-9.66, 3.09, 41.74], [-6.29, 3.09, 40.42], [-9.65, 4.67, 40.42], [-7.6, 4.67, 40.42], [-4.98, 4.68, 40.42], [-9.65, 3.08, 39.11], [-6.29, 3.09, 38.36], [-9.65, 3.09, 37.04], [-6.29, 4.67, 37.04], [-4.23, 4.67, 37.04], [-8.35, 4.68, 37.04], [-6.29, 3.08, 35.73], [-9.66, 3.09, 34.98], [-6.29, 3.09, 33.75], [-9.66, 4.69, 33.71], [-7.62, 4.67, 33.68], [-4.99, 4.68, 33.61], [-9.74, 3.1, 32.4], [-6.44, 3.1, 31.71], [-9.67, 3.1, 30.46], [-6.32, 4.67, 30.48], [-4.35, 4.72, 30.7], [-8.34, 4.6, 30.22], [-6.34, 3.11, 28.98], [-9.66, 3.09, 48.52], [-13.02, 3.09, 47.07], [-9.66, 4.67, 47.34], [-0.81, 4.67, 47.34], [-11.77, 4.67, 47.33], [-9.65, 3.08, 45.89], [-13.02, 3.09, 45.08], [-2.93, 3.08, 43.84], [-13.02, 4.67, 43.75], [-10.97, 4.67, 43.79], [-1.61, 4.67, 43.79], [-13.02, 3.08, 42.48], [-2.93, 3.09, 41.74], [-13.02, 3.09, 40.42], [-2.93, 4.67, 40.42], [-0.87, 4.67, 40.42], [-11.71, 4.68, 40.42], [-2.93, 3.08, 39.11], [-13.02, 3.09, 38.36], [-2.93, 3.09, 37.04], [-13.02, 4.67, 37.04], [-10.96, 4.67, 37.04], [-1.62, 4.68, 37.04], [-13.02, 3.08, 35.73], [-2.93, 3.09, 34.98], [-13.01, 3.08, 33.71], [-2.92, 4.66, 33.66], [-0.85, 4.66, 33.62], [-11.7, 4.67, 33.62], [-2.82, 3.09, 32.28], [-12.99, 3.09, 31.59], [-3.15, 3.09, 30.17], [-13.06, 4.61, 30.24], [-10.96, 4.55, 29.8], [-1.58, 4.85, 29.88], [-13.02, 2.97, 28.86], [-2.93, 6.26, 48.52], [-6.29, 6.26, 47.07], [-2.93, 1.5, 47.34], [-7.54, 1.5, 47.34], [-5.04, 1.5, 47.33], [-2.93, 6.25, 45.89], [-6.3, 6.26, 45.08], [-9.66, 6.26, 43.84], [-6.29, 1.5, 43.75], [-4.25, 1.5, 43.79], [-8.34, 1.5, 43.79], [-6.29, 6.26, 42.48], [-9.66, 6.26, 41.74], [-6.29, 6.26, 40.42], [-9.65, 1.5, 40.42], [-7.6, 1.49, 40.42], [-4.98, 1.51, 40.42], [-9.65, 6.26, 39.11], [-6.29, 6.26, 38.36], [-9.65, 6.26, 37.04], [-6.29, 1.5, 37.04], [-4.23, 1.49, 37.04], [-8.35, 1.51, 37.04], [-6.29, 6.26, 35.73], [-9.66, 6.26, 34.98], [-6.3, 6.26, 33.73], [-9.66, 1.48, 33.7], [-7.62, 1.5, 33.67], [-4.99, 1.5, 33.61], [-9.71, 6.25, 32.22], [-6.55, 6.26, 31.67], [-9.58, 6.28, 30.12], [-6.32, 1.52, 30.48], [-4.35, 1.46, 30.71], [-8.34, 1.61, 30.27], [-6.18, 6.28, 28.96], [-9.66, 6.26, 48.52], [-13.02, 6.26, 47.07], [-9.66, 1.5, 47.34], [-0.81, 1.5, 47.34], [-11.77, 1.5, 47.33], [-9.65, 6.25, 45.89], [-13.02, 6.26, 45.08], [-2.93, 6.26, 43.84], [-13.02, 1.5, 43.75], [-10.97, 1.5, 43.79], [-1.61, 1.5, 43.79], [-13.02, 6.26, 42.48], [-2.93, 6.26, 41.74], [-13.02, 6.26, 40.42], [-2.93, 1.5, 40.42], [-0.87, 1.49, 40.42], [-11.71, 1.51, 40.42], [-2.93, 6.26, 39.11], [-13.02, 6.26, 38.36], [-2.93, 6.26, 37.04], [-13.02, 1.5, 37.04], [-10.96, 1.49, 37.04], [-1.62, 1.51, 37.04], [-13.02, 6.26, 35.73], [-2.93, 6.26, 34.98], [-13.02, 6.25, 33.7], [-2.92, 1.51, 33.66], [-0.84, 1.49, 33.59], [-11.71, 1.49, 33.59], [-2.78, 6.25, 32.34], [-12.91, 6.19, 31.53], [-3.07, 6.26, 30.33], [-13.08, 1.48, 30.36], [-10.97, 1.61, 29.93], [-1.59, 1.32, 29.96], [-12.7, 6.25, 28.82]], "relaxed_positions_A": [[-8.97, 4.63, 7.57], [-8.97, 1.71, 7.57], [-6.73, 3.17, 7.48], [-6.73, 1.61, 9.73], [-6.73, 4.73, 9.72], [-8.97, 0.0, 9.69], [-8.97, 4.76, 11.99], [-8.97, 1.59, 11.99], [-6.73, 3.17, 11.99], [-6.73, 1.59, 14.23], [-6.73, 4.76, 14.23], [-8.97, 0.0, 14.23], [-8.97, 4.76, 16.48], [-8.97, 1.59, 16.48], [-6.73, 3.17, 16.48], [-6.73, 1.59, 18.72], [-6.73, 4.76, 18.72], [-8.97, 0.0, 18.72], [-8.97, 4.76, 20.96], [-8.97, 1.59, 20.96], [-6.73, 3.17, 20.96], [-6.71, 1.59, 23.22], [-6.71, 4.75, 23.22], [-8.95, 0.01, 23.23], [-8.99, 4.75, 25.48], [-9.01, 1.66, 25.46], [-6.7, 3.17, 25.44], [-6.69, 1.54, 27.64], [-6.69, 4.74, 27.66], [-9.19, 0.08, 27.53], [-4.48, 4.63, 7.57], [-4.48, 1.71, 7.57], [-2.24, 3.17, 7.48], [-2.24, 1.61, 9.73], [-2.24, 4.73, 9.72], [-4.48, 0.0, 9.69], [-4.48, 4.76, 11.99], [-4.48, 1.59, 11.99], [-2.24, 3.17, 11.99], [-2.24, 1.59, 14.23], [-2.24, 4.76, 14.23], [-4.48, 0.0, 14.23], [-4.48, 4.76, 16.48], [-4.48, 1.59, 16.48], [-2.24, 3.17, 16.48], [-2.24, 1.59, 18.72], [-2.24, 4.76, 18.72], [-4.48, 0.0, 18.72], [-4.48, 4.76, 20.96], [-4.48, 1.59, 20.96], [-2.24, 3.17, 20.96], [-2.25, 1.57, 23.19], [-2.25, 4.76, 23.2], [-4.49, 6.34, 23.22], [-4.4, 4.72, 25.46], [-4.39, 1.6, 25.46], [-2.19, 3.15, 25.42], [-2.07, 1.68, 27.83], [-2.12, 4.61, 27.79], [-4.15, 6.33, 27.59], [-13.45, 4.63, 7.57], [-13.45, 1.71, 7.57], [-11.21, 3.17, 7.48], [-11.21, 1.61, 9.73], [-11.21, 4.73, 9.72], [-13.45, 0.0, 9.69], [0.0, 4.76, 11.99], [0.0, 1.59, 11.99], [-11.21, 3.17, 11.99], [-11.21, 1.59, 14.23], [-11.21, 4.76, 14.23], [0.0, 0.0, 14.23], [0.0, 4.76, 16.48], [0.0, 1.59, 16.48], [-11.21, 3.17, 16.48], [-11.21, 1.59, 18.72], [-11.21, 4.76, 18.72], [0.0, 0.0, 18.72], [0.0, 4.76, 20.96], [0.0, 1.59, 20.96], [-11.21, 3.17, 20.96], [-11.18, 1.58, 23.19], [-11.18, 4.77, 23.2], [0.02, 6.34, 23.15], [-13.41, 4.65, 25.26], [-13.39, 1.66, 25.27], [-11.2, 3.19, 25.48], [-11.57, 1.71, 27.83], [-11.38, 4.88, 27.72], [-0.26, 6.31, 27.2], [-2.96, 3.08, 48.56], [-6.32, 3.08, 47.11], [-2.96, 4.67, 47.39], [-7.57, 4.67, 47.38], [-5.07, 4.67, 47.37], [-2.95, 3.08, 45.94], [-6.32, 3.08, 45.12], [-9.68, 3.08, 43.88], [-6.32, 4.67, 43.79], [-4.27, 4.67, 43.84], [-8.37, 4.67, 43.83], [-6.32, 3.08, 42.53], [-9.68, 3.08, 41.78], [-6.32, 3.09, 40.47], [-9.68, 4.67, 40.47], [-7.62, 4.66, 40.47], [-5.01, 4.68, 40.46], [-9.68, 3.08, 39.15], [-6.32, 3.08, 38.4], [-9.68, 3.09, 37.09], [-6.32, 4.67, 37.09], [-4.26, 4.66, 37.09], [-8.37, 4.68, 37.08], [-6.32, 3.08, 35.77], [-9.68, 3.08, 35.02], [-6.32, 3.09, 33.78], [-9.69, 4.69, 33.73], [-7.64, 4.67, 33.74], [-5.01, 4.67, 33.69], [-9.79, 3.09, 32.44], [-6.44, 3.09, 31.76], [-9.7, 3.09, 30.49], [-6.36, 4.67, 30.53], [-4.37, 4.69, 30.68], [-8.38, 4.59, 30.35], [-6.37, 3.1, 29.02], [-9.69, 3.08, 48.56], [-13.05, 3.08, 47.11], [-9.68, 4.67, 47.39], [-0.84, 4.67, 47.38], [-11.8, 4.67, 47.37], [-9.68, 3.08, 45.94], [-13.05, 3.08, 45.12], [-2.96, 3.08, 43.88], [-13.05, 4.67, 43.79], [-11.0, 4.67, 43.84], [-1.64, 4.67, 43.83], [-13.05, 3.08, 42.53], [-2.96, 3.08, 41.78], [-13.04, 3.09, 40.47], [-2.95, 4.67, 40.47], [-0.9, 4.66, 40.47], [-11.74, 4.68, 40.46], [-2.95, 3.08, 39.15], [-13.05, 3.08, 38.4], [-2.95, 3.09, 37.09], [-13.04, 4.67, 37.09], [-10.99, 4.66, 37.09], [-1.65, 4.68, 37.08], [-13.05, 3.08, 35.77], [-2.96, 3.08, 35.02], [-13.04, 3.08, 33.73], [-2.95, 4.66, 33.67], [-0.89, 4.67, 33.68], [-11.74, 4.67, 33.68], [-2.83, 3.09, 32.3], [-13.04, 3.09, 31.62], [-3.14, 3.09, 30.17], [-13.08, 4.62, 30.27], [-10.98, 4.58, 29.89], [-1.61, 4.82, 29.91], [-12.99, 3.0, 28.89], [-2.96, 6.26, 48.56], [-6.32, 6.26, 47.11], [-2.96, 1.5, 47.39], [-7.57, 1.5, 47.38], [-5.07, 1.5, 47.37], [-2.95, 6.25, 45.94], [-6.32, 6.26, 45.12], [-9.68, 6.26, 43.88], [-6.32, 1.5, 43.79], [-4.27, 1.5, 43.84], [-8.37, 1.5, 43.83], [-6.32, 6.26, 42.53], [-9.68, 6.26, 41.78], [-6.32, 6.26, 40.47], [-9.68, 1.5, 40.47], [-7.62, 1.49, 40.47], [-5.01, 1.51, 40.46], [-9.68, 6.26, 39.15], [-6.32, 6.26, 38.4], [-9.68, 6.26, 37.09], [-6.32, 1.5, 37.09], [-4.26, 1.49, 37.09], [-8.37, 1.51, 37.08], [-6.32, 6.26, 35.77], [-9.68, 6.26, 35.02], [-6.32, 6.26, 33.77], [-9.69, 1.48, 33.72], [-7.65, 1.5, 33.74], [-5.01, 1.5, 33.69], [-9.74, 6.25, 32.28], [-6.5, 6.26, 31.76], [-9.58, 6.27, 30.15], [-6.35, 1.51, 30.53], [-4.38, 1.49, 30.69], [-8.37, 1.6, 30.4], [-6.42, 6.26, 29.12], [-9.69, 6.26, 48.56], [-13.05, 6.26, 47.11], [-9.68, 1.5, 47.39], [-0.84, 1.5, 47.38], [-11.8, 1.5, 47.37], [-9.68, 6.25, 45.94], [-13.05, 6.26, 45.12], [-2.96, 6.26, 43.88], [-13.05, 1.5, 43.79], [-11.0, 1.5, 43.84], [-1.64, 1.5, 43.83], [-13.05, 6.26, 42.53], [-2.96, 6.26, 41.78], [-13.04, 6.26, 40.47], [-2.95, 1.5, 40.47], [-0.9, 1.49, 40.47], [-11.74, 1.51, 40.46], [-2.95, 6.26, 39.15], [-13.05, 6.26, 38.4], [-2.95, 6.26, 37.09], [-13.04, 1.5, 37.09], [-10.99, 1.49, 37.09], [-1.65, 1.51, 37.08], [-13.05, 6.26, 35.77], [-2.96, 6.26, 35.02], [-13.05, 6.25, 33.72], [-2.95, 1.51, 33.67], [-0.88, 1.49, 33.65], [-11.74, 1.49, 33.66], [-2.83, 6.25, 32.34], [-12.97, 6.21, 31.58], [-3.12, 6.26, 30.29], [-13.09, 1.49, 30.37], [-10.99, 1.59, 30.0], [-1.62, 1.35, 29.97], [-12.67, 6.25, 28.88]], "largest_force_eV_per_A": 0.045}, "notes_on_the_results": {"warnings": ["The slab of SnO₂ carries a field, by which its levels are put 0.37 eV lower at the interface than in its middle. The values are less sure for that.", "In r²SCAN's narrower gaps the two crystals' bands overlap, so charge that passes between them may make the offsets too small."]}, "run_times": ["structure search with the learned potential PET-MAD and D3 (234 atoms): 648 s on 16 vCPUs (AMD EPYC).", "r²SCAN+rVV10 potentials and edges of a bulk crystal in our DFT code, 2 runs (3 to 6 atoms): 4 to 6 s each on 16 vCPUs (AMD EPYC, Intel Xeon).", "HSE06 band edges of a bulk crystal in our DFT code, 2 runs (3 to 6 atoms): 5 to 9 s each on 16 vCPUs (AMD EPYC).", "r²SCAN+rVV10 relaxation of a slab in our DFT code, 3 runs (90 to 234 atoms): 123 to 1,352 s each on 16 vCPUs (Intel Xeon).", "r²SCAN+rVV10 single point of a slab in our DFT code, 3 runs (90 to 234 atoms): 65 to 316 s each on 16 vCPUs (Intel Xeon)."]}